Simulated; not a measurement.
{"title": "A molecule breaks one of a surface atom's bonds (the etchant: HF; the proton's relay: none; the surface: β-Si₃N₄(0001) with 6.0 NH₂ and 6.0 NH per nm²; the site: 1; the bond: to *N (a back bond); the atom's end groups: Cl₂; the atom's bonds to the solid: 2; the earlier steps: 1 × HCl)", "sort": "a molecule breaks one of a surface atom's bonds", "series": [{"series": "A molecule breaks one of a surface atom's bonds (the proton's relay: none; the surface: β-Si₃N₄(0001) with 6.0 NH₂ and 6.0 NH per nm²; the site: 1; the bond: to *N (a back bond); the atom's end groups: Cl₂; the atom's bonds to the solid: 2; the earlier steps: 1 × HCl)", "what_changes": "the etchant", "here": "HF"}, {"series": "A molecule breaks one of a surface atom's bonds (the etchant: HF; the proton's relay: none; the atom's end groups: Cl₂; the atom's bonds to the solid: 2; the earlier steps: 1 × HCl; the kind of bond: one to the solid)", "what_changes": "the surface and its site", "here": "β-Si₃N₄(0001) with 6.0 NH₂ and 6.0 NH per nm²; site 1; (*N)₂SiCl₂; bond to *N (a back bond)"}, {"series": "A molecule breaks one of a surface atom's bonds (the etchant: HF; the proton's relay: none; the surface: β-Si₃N₄(0001) with 6.0 NH₂ and 6.0 NH per nm²; the site: 1; the atom's end groups at first: Cl; the kind of bond: one to the solid; the earlier steps' gas: HCl)", "what_changes": "the number of earlier steps on that atom, and where an atom has unlike bonds the one that breaks", "here": "1, (*N)₂SiCl₂, bond to *N (a back bond)"}], "method": "The structures were to be converged with r²SCAN+rVV10 on a slab, in VASP 6.6.1, after any search for them with a learned potential.", "no_result": "The potential found no product of an earlier step that holds together. ", "run_times": ["r²SCAN+rVV10 relaxation in VASP, with the learned potential PET-MAD choosing the steps (157 atoms): 665 s on 16 vCPUs (AMD EPYC).", "r²SCAN+rVV10 single point in VASP, after a rough start in RPBE (157 atoms): 310 s on 32 vCPUs (AMD EPYC).", "search for the lowest product with the learned potential PET-MAD and D3(BJ), 2 runs (159 atoms): 622 to 628 s each on 16 vCPUs (AMD EPYC)."]}